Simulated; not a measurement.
{"formula": "La2NiSb4", "space_group": "P-4m2", "property": "Bader charges", "method": {"name": "r²SCAN+rVV10, with Bader's analysis of the density", "program": "our DFT code", "known_error": "In our tests on over 100 crystals, our DFT code's and VASP's mean charges of an element differed by 0.01 e in the median, and by about 0.3 e at most, in perchlorates, where our DFT code's match a calculation with all the electrons."}, "notes": ["Sites are numbered by element in the order of the structure's list, and are given only where an element's atoms differ by 0.05 e or more.", "A Bader charge is not an oxidation state: in a salt it's usually smaller, and in an alloy it also counts how the atoms share the space.", "Our own script averages the atoms' charges, and gives any maximum of the density on a bond between two like atoms of a non-metal or metalloid to those atoms.", "Electrons between the atoms, as in an electride, count as an atom's unless the density has a maximum there.", "The values leave out spin–orbit coupling."], "structure": {"cell": {"a": 4.39, "c": 9.921}, "sites": [["La", "2g", 0, 0.5, 0.2361], ["Ni", "1a", 0, 0, 0], ["Sb", "1c", 0.5, 0.5, 0.5], ["Sb", "1d", 0, 0, 0.5], ["Sb", "2g", 0, 0.5, 0.8824]], "relaxed_in": "r²SCAN+rVV10", "starting_structure": "a guess, made by putting other elements into another crystal's structure, and relaxing or resizing it with learned potentials"}, "values": {"mean_charges_e": {"La": 1.52, "Ni": -0.46, "Sb": -0.64}, "charges_of_unlike_sites_e": {"Sb1": -0.59, "Sb2": -0.54, "Sb3": -0.72}, "mean_basin_volumes_Å3": {"La": 22.9, "Ni": 15.2, "Sb": 32.6}}, "ground_state": {"method": "r²SCAN+rVV10", "program": "our DFT code", "energy_above_hull_meV_per_atom": 11, "magnetic_order": "none"}, "run_times": {"this_property": ["Our DFT code, r²SCAN+rVV10 single point with Bader charges (7 atoms, 486 k-points): 43 s on 4 vCPUs (AMD EPYC)."]}}